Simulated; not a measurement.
{"film": "amorphous In–Ga oxide (In:Ga = 1:1)", "defect": "an oxygen vacancy", "series": "Oxygen vacancies in amorphous In–Ga oxide (In:Ga = 1:1), from site to site", "method": "Plane-wave PAW DFT in our DFT code, at the one k-point (¼, ¼, ¼) and at the film's own fixed lattice. r²SCAN found the structures, with the middle of a smooth cutoff at 330 eV in the searches and then at 540 eV. HSE06, DD-PBE0 and HISS are single points at those structures, at 510 eV. DD-PBE0 has 1/ε∞ = 0.275 of exact exchange, by the film's calculated ε∞, and HISS is a double range-separated hybrid. An even number of electrons was relaxed without spin, and then tested for a lower magnetic state in r²SCAN, but in the hybrids only at saddles with a narrow gap. \"HSE06, relaxed\" is no single point, but has each structure converged again in HSE06. At each charge DFT relaxed starting structures about the site, and for a full shell that stayed there a learned potential proposed more. The lowest form at the site was taken, which needn't be the lowest in the cell. Where hops were searched, it then settled, step by step, into any lower minimum that it reaches with its electrons kept, either over less than 0.2 eV or, if that minimum is no hop away, by a way no higher than its lowest hop. Values are for the settled form unless they say otherwise. A vacancy lies at that O site of the perfect film which is left over when all O are matched to those by the least movement, so it can move while trapped electrons stay on some of the same metals. An ionised one often settles at another site, and its main level then includes that move. Annealing, which wasn't done, would let an ionised one find lower sites and the glass close up further about it, and so raise its levels. A hop moves an O or H by over 1.5 Å to another site, or changes what an H is bonded to. It keeps any trapped electrons at every minimum and saddle on its way, and in r²SCAN has a barrier back of at least 0.15 eV. Its barrier is r²SCAN's highest saddle over the start, with no zero-point energy or correction for images. Where it has several, those within 0.1 eV of that one were tested too, and some lower ones, as where its prefactor is large. Its rate adds the waiting time over any of them that lengthens the wait by a quarter or more in some method. An untested one may still be the slowest. A rate is along that one way, and counts no time in any minimum but the start. A hop's end may fall further. A single hop may be undone, so these aren't the activation energies of diffusion. Climbing-image nudged elastic bands (NEBs) ran towards the likeliest neighbouring minima. A saddle was sought at each hump, and any that converged was relaxed down both sides, until saddles, or NEBs with no hump, joined the two ends, or a few rounds had run. The lowest hops found are given, with each sort of end in turn. Rates are from harmonic transition-state theory with quantum modes and no thermal expansion, times Skodje and Truhlar's tunnelling factor for a parabolic barrier. A prefactor is one saddle's rate divided by exp(−barrier/kT), so it includes the zero-point energy, which the barrier leaves out. Every method's rate has r²SCAN's prefactor, in which any other mode within 15 cm⁻¹ of zero counts as 15. The modes are the whole cell's, at the lower cutoff. Structures and charges are r²SCAN's. In, Ga and Zn count as bonded to O within 2.65, 2.35 and 2.5 Å, and to H within 2.45, 2.2 and 2.25. A bond to O is broken or made if it passes that by 0.15 Å on both sides. Coordinates are in Å from the O, the vacant site, the H or the middle of two H.", "film's_making": "The film is modelled by 8 cubic, periodic and stoichiometric cells of 180 atoms, with no surface and no hydrogen of their own. A learned potential cooled each from a melt, at 10 K/ps from 1,900 to 700 K, at no pressure. r²SCAN relaxed the cells to zero pressure, though a cube keeps a shear stress of about 1 GPa, and aged them: it put a vacancy (neutral, and +2) or a proton at each O, or a hydride beside each metal atom, relaxed, undid that and relaxed again, and kept any form that was over 0.04 eV lower with no O–O or metal–metal bond. A wider search can still find lower ones. A sputtered or ALD film isn't made so, and its structure may differ.", "known_errors": "At 34 sites r²SCAN's search was repeated with twice the effort and another seed. Of their 50 lowest barriers, 37 stayed within 0.05 eV. The rest moved by a median of 24%, and three several-fold, mostly as the defect began in another form. At the full cutoff and with opposite finite differences, 12 hops' r²SCAN prefactors moved by 0.08 of a decade (root mean square; 20%), but the harmonic approximation itself wasn't tested. Converged again in cells eight times as large, in r²SCAN at the lower cutoff, 61 barriers moved by 0.10 eV (root mean square; 12% of their mean), and most where the defect rearranges the film widely. Nine more had saddles whose filled level lay over r²SCAN's conduction edge or within 0.3 eV of it, and at least four of those ionised. Even with their electrons kept at the defect, the nine fell by 25% on average (17% in HSE06 at those structures), and two by over 75%. At the same structures, 31 r²SCAN barriers differed in VASP by 0.05 eV (root mean square; 6%). Against the RPA at the same structures, 36 barriers of defects with H were on average 12% lower in r²SCAN, and 7 to 8% in HSE06 and DD-PBE0, while HISS's scattered by 12%. For 24 of bare vacancies, the root mean square difference was 5% in HSE06 and DD-PBE0, 10% in r²SCAN and 14% in HISS. ", "lab_check": "We found no measured barrier or rate that is known to be this defect's, so these values are unchecked. Models of films' anneals and transistors' drift that were built on like calculations have missed their tests against measurements.", "cell": {"atoms": "In36 Ga36 O108", "side_Å": 13.23, "film's_density_g/cm³": 6.02}, "site": "cell 6, site 76 (InGa2), an O that was chosen at random, apart from its cell's others", "charges": [{"charge": "+2", "start": {"vacant_O_site_in_the_perfect_film": {"its_metals_(and_how_many_O_each_has)": "Ga at 1.88 Å (5 O), Ga at 1.93 Å (5 O), In at 2.17 Å (5 O)", "Bader_charge_e": -1.31, "electron's_potential_energy_over_the_mean_at_O_eV": 0.34}}, "search": "13 relaxations at neighbouring places, 14 NEBs and 15 saddles", "hops": [{"hop": "the vacancy moves", "saddles_on_the_way": 1, "film's_change": {"furthest_move": "O by 1.72 Å", "move_over_0.5_Å": "3 O", "bonds_broken": "1 In–O and 1 Ga–O", "bonds_made": "1 Ga–O"}, "saddle": {"its_unstable_mode_moves_most": "O", "moving_O's_metals": "Ga at 1.81 Å (4 O), In at 2.03 Å (5 O)", "atoms_within_3.5_Å_of_the_moving_O_xyz": "O 0.00 0.00 0.00; Ga 0.37 -0.04 1.77; In -1.32 0.23 -1.52; O 2.20 -0.33 1.72; O -2.42 -1.52 -0.60; Ga -1.15 -2.69 -0.14; O 0.66 -2.88 0.45; O -0.21 1.65 2.49; O 2.75 -0.62 -1.15; Ga 2.19 -2.25 -0.49; Ga 3.22 0.38 0.35; O -0.48 1.90 -2.63; O -0.23 -1.24 3.05; O -3.10 1.01 -0.73", "imaginary_wavenumber_cm⁻¹": 86}, "end": {"metals_about_the_emptied_site": "InGa2"}, "end_over_the_start_eV": {"r²SCAN": -0.08, "HSE06": -0.14, "DD-PBE0": -0.14, "HISS": -0.18, "HSE06, relaxed": -0.12}, "barrier_eV": {"r²SCAN": 0.25, "HSE06": 0.21, "DD-PBE0": 0.21, "HISS": 0.16, "HSE06, relaxed": 0.23}, "barrier's_range_across_methods": {"eV": 0.1, "percent_of_their_mean": 46}, "zero-point_change_eV": 0.01, "rates": {"100 °C": {"prefactor_THz": 1.9, "log10_of_the_rate_per_second": {"r²SCAN": 8.8, "HSE06": 9.4, "DD-PBE0": 9.5, "HISS": 10.2, "HSE06, relaxed": 9.2}, "range_in_decades": 1.3}, "250 °C": {"prefactor_THz": 2.1, "log10_of_the_rate_per_second": {"r²SCAN": 9.9, "HSE06": 10.3, "DD-PBE0": 10.3, "HISS": 10.8, "HSE06, relaxed": 10.2}, "range_in_decades": 0.9}, "400 °C": {"prefactor_THz": 2.2, "log10_of_the_rate_per_second": {"r²SCAN": 10.4, "HSE06": 10.7, "DD-PBE0": 10.8, "HISS": 11.2, "HSE06, relaxed": 10.7}, "range_in_decades": 0.7}}}, {"hop": "the vacancy moves", "saddles_on_the_way": 2, "film's_change": {"furthest_move": "O by 3.14 Å", "move_over_0.5_Å": "3 O and 1 Ga", "bonds_broken": "2 In–O and 1 Ga–O", "bonds_made": "2 In–O and 3 Ga–O"}, "saddle": {"its_unstable_mode_moves_most": "Ga", "moving_O's_metals": "Ga at 1.94 Å (5 O), In at 2.01 Å (5 O), Ga at 2.05 Å (5 O)", "atoms_within_3.5_Å_of_the_moving_O_xyz": "O 0.00 0.00 0.00; Ga 0.76 -0.72 1.63; In -0.03 1.98 -0.32; Ga 1.65 -0.49 -1.10; O 1.71 -1.76 0.31; O 1.08 1.22 -2.06; O -0.91 -0.55 2.51; Ga -2.50 -1.26 -0.06; O 0.80 -1.66 -2.32; O -1.50 -2.70 0.05; O -1.64 2.31 1.29; O 2.01 0.48 2.40; In 0.37 -3.14 -0.83; O -3.19 -0.11 1.09; Ga -2.24 0.84 2.38", "imaginary_wavenumber_cm⁻¹": 83}, "end": {"metals_about_the_emptied_site": "In2Ga"}, "end_over_the_start_eV": {"r²SCAN": 0.34, "HSE06": 0.26, "DD-PBE0": 0.25, "HISS": 0.26, "HSE06, relaxed": 0.26}, "barrier_eV": {"r²SCAN": 1.18, "HSE06": 1.21, "DD-PBE0": 1.24, "HISS": 1.37, "HSE06, relaxed": 1.23}, "barrier's_range_across_methods": {"eV": 0.19, "percent_of_their_mean": 15}, "zero-point_change_eV": -0.01, "rates": {"100 °C": {"prefactor_THz": 1.1, "log10_of_the_rate_per_second": {"r²SCAN": -4.0, "HSE06": -4.3, "DD-PBE0": -4.7, "HISS": -6.5, "HSE06, relaxed": -4.6}, "range_in_decades": 2.6}, "250 °C": {"prefactor_THz": 0.94, "log10_of_the_rate_per_second": {"r²SCAN": 0.6, "HSE06": 0.3, "DD-PBE0": 0.1, "HISS": -1.3, "HSE06, relaxed": 0.1}, "range_in_decades": 1.8}, "400 °C": {"prefactor_THz": 0.89, "log10_of_the_rate_per_second": {"r²SCAN": 3.1, "HSE06": 2.9, "DD-PBE0": 2.7, "HISS": 1.7, "HSE06, relaxed": 2.7}, "range_in_decades": 1.4}}}, {"hop": "the vacancy moves", "saddles_on_the_way": 2, "at_the_highest": "a rearrangement on the way", "film's_change": {"furthest_move": "O by 3.25 Å", "move_over_0.5_Å": "2 O, 2 Ga and 1 In", "bonds_broken": "3 In–O and 1 Ga–O", "bonds_made": "3 In–O and 3 Ga–O"}, "saddle": {"its_unstable_mode_moves_most": "O", "moving_O's_metals": "Ga at 1.93 Å (4 O), Ga at 1.94 Å (5 O), Ga at 2.35 Å (5 O), In at 2.51 Å (5 O)", "atoms_within_3.5_Å_of_the_moving_O_xyz": "O 0.00 0.00 0.00; Ga 1.80 -0.69 -0.01; Ga -0.84 1.51 0.89; Ga -1.14 -1.49 1.42; O -0.94 -2.30 -0.30; In -1.45 -0.97 -1.80; O -0.92 0.14 2.39; O -0.35 2.69 -0.60; O 2.74 0.78 -0.61; Ga 0.24 2.09 -2.21; O 1.92 -1.97 -1.39; O -0.69 0.58 -2.98; O 0.15 2.73 1.89; O 2.75 -1.31 1.43; O -2.65 1.80 1.31", "imaginary_wavenumber_cm⁻¹": 72}, "end": {"metals_about_the_emptied_site": "In2Ga"}, "end_over_the_start_eV": {"r²SCAN": 1.28, "HSE06": 1.29, "DD-PBE0": 1.3, "HISS": 1.4, "HSE06, relaxed": 1.28}, "barrier_eV": {"r²SCAN": 1.6, "HSE06": 1.66, "DD-PBE0": 1.68, "HISS": 1.79, "HSE06, relaxed": 1.66}, "barrier's_range_across_methods": {"eV": 0.19, "percent_of_their_mean": 11}, "zero-point_change_eV": -0.03, "other_saddles_that_slow_it": [{"over_r²SCAN's_highest_eV": {"r²SCAN": -0.02, "HSE06": 0.0, "DD-PBE0": 0.01, "HISS": 0.04}, "imaginary_wavenumber_cm⁻¹": 38, "zero-point_change_eV": -0.04, "prefactor_THz": {"100 °C": 48.0, "250 °C": 42.0, "400 °C": 39.0}}], "rates": {"100 °C": {"prefactor_THz": 31.0, "log10_of_the_rate_per_second": {"r²SCAN": -8.3, "HSE06": -9.2, "DD-PBE0": -9.5, "HISS": -11.1, "HSE06, relaxed": -9.2}, "range_in_decades": 2.8}, "250 °C": {"prefactor_THz": 28.0, "log10_of_the_rate_per_second": {"r²SCAN": -2.1, "HSE06": -2.8, "DD-PBE0": -3.0, "HISS": -4.2, "HSE06, relaxed": -2.8}, "range_in_decades": 2.0}, "400 °C": {"prefactor_THz": 27.0, "log10_of_the_rate_per_second": {"r²SCAN": 1.3, "HSE06": 0.8, "DD-PBE0": 0.6, "HISS": -0.3, "HSE06, relaxed": 0.7}, "range_in_decades": 1.6}}, "notes": ["Its rates count the other saddle given too, while the barrier and the prefactor beside them are those of r²SCAN's highest alone. A height over it is from single points at both saddles, as the search left them, with spin tested only at a narrow gap. Relaxed HSE06 takes HSE06's."]}]}, {"charge": "0", "start": {"vacant_O_site_in_the_perfect_film": {"its_metals_(and_how_many_O_each_has)": "Ga at 1.88 Å (5 O), Ga at 1.93 Å (5 O), In at 2.17 Å (5 O)", "Bader_charge_e": -1.31, "electron's_potential_energy_over_the_mean_at_O_eV": 0.34}, "trapped_electrons": {"of_the_highest_filled_level": "In with 3 O has 20% (and gains 0.60 e), Ga with 4 O has 19% (and gains 0.55 e)", "closest_of_those_metals": "In–Ga at 2.75 Å, against 3.66 in the perfect film"}}, "search": "14 relaxations at neighbouring places, 12 NEBs and 11 saddles", "ionising": "It can give electrons to the conduction band. In r²SCAN the lowest such way found has its top 0.00 eV over the start. That is only an upper bound, and has no rate, since the band lies well over its true edge at this k-point.", "hops": "None with a converged saddle and its electrons trapped all the way was found within about 3.5 eV, which doesn't show that there is none."}], "note_on_the_runs": "A run of rough relaxations has up to four, with the time of all and the steps of the longest.", "run_times": ["rough r²SCAN relaxations of a search, in our DFT code, 8 runs (179 atoms): 99 to 556 s each on 8 vCPUs (AMD EPYC).", "rough r²SCAN bands, with their saddles and descents, in our DFT code, 26 runs (179 atoms): 231 to 2,230 s each on 8 vCPUs (AMD EPYC, Intel Xeon).", "r²SCAN saddle search and single point, in our DFT code, 3 runs (179 atoms): 330 to 400 s each on 8 vCPUs (AMD EPYC).", "single points in HSE06, DD-PBE0, HISS, with the search for lower states, in our DFT code, 6 runs (179 atoms): 44 to 59 s each on one H200.", "HSE06 saddle search and single point, in our DFT code, 3 runs (179 atoms): 28 to 34 s each on one H200.", "r²SCAN relaxation and single point, in our DFT code, 4 runs (179 atoms): 239 to 351 s each on 8 vCPUs (AMD EPYC).", "HSE06 relaxation and single point, in our DFT code, 3 runs (179 atoms): 21 to 26 s each on one H200.", "the whole cell's rough r²SCAN force constants, by finite differences, in our DFT code, 4 runs (179 atoms): 178 to 229 s each on one H200.", "the whole cell's rough r²SCAN force constants, by finite differences, in our DFT code (179 atoms): 216 s on one H100.", "single points in r²SCAN, HSE06, DD-PBE0, HISS, with the search for lower states, in our DFT code, 2 runs (179 atoms): 46 to 51 s each on one H100."]}